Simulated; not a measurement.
{"material": "amorphous La₆₀Si₄₀ oxide", "family": "silicate, aluminate and oxynitride glasses", "design": {"Al": 0, "Mg": 0, "Sr": 0, "La": 60, "Y": 0, "Sc": 0, "Ta": 0, "Ti": 0, "nitrogen": 0}, "nominal_atomic_percent": {"La": 22.22, "Si": 14.81, "O": 62.96}, "method": "One small cell of this glass, which a learned potential quenched from the melt. r²SCAN in the DFT code relaxed the atoms without spin, in a cell whose volume the potential had set, and HSE06 was run on the result. A gap lies between a cell's highest filled and lowest empty levels at Γ, so tail and defect states count. The formation energy is from the elements' crystals and O₂ and N₂ molecules, with no correction. The quench is many orders of magnitude faster than any real melt's, and the glass has no hydrogen or pores, so a deposited film may be denser or lighter. This composition may crystallise or unmix when it is really melted.", "check_against_measurements": "None of these values has been checked against measurements.", "atoms_in_the_cell": {"La": 18, "O": 51, "Si": 12}, "shows_crystalline_order": false, "formation_energy_ev_per_atom": -3.428, "r2scan_gap_ev": 4.663, "hse06_gap_ev": 5.784, "relaxation": {"converged": true, "steps": 6, "energy_change_ev": -0.116, "largest_force_left_ev_per_angstrom": 0.05}, "structure_from_the_learned_potential": {"cubic_cell_side_angstrom": 10.687, "positions_angstrom": {"La": [[0.808, 0.873, 6.749], [2.518, 5.337, 5.405], [0.429, 5.963, 2.195], [8.632, 8.894, 1.027], [10.08, 8.488, 4.76], [9.185, 1.925, 2.724], [1.626, 10.029, 2.354], [6.309, 4.785, 9.493], [9.192, 4.886, 5.61], [9.856, 3.003, 9.726], [6.152, 6.976, 4.295], [4.573, 0.988, 5.068], [7.987, 1.536, 6.634], [7.845, 8.723, 7.518], [1.93, 7.883, 9.61], [4.505, 4.125, 2.107], [5.08, 10.495, 1.407], [3.446, 2.437, 9.268]], "O": [[7.149, 4.599, 6.934], [3.565, 1.958, 3.017], [4.413, 3.879, 10.672], [3.33, 8.608, 1.222], [8.685, 5.175, 9.796], [1.654, 9.381, 4.896], [2.464, 2.259, 5.333], [2.58, 0.701, 0.476], [9.834, 2.273, 7.596], [0.026, 8.406, 2.489], [6.789, 4.452, 1.271], [0.144, 6.685, 10.595], [4.043, 9.271, 6.182], [4.731, 3.939, 7.751], [6.83, 10.198, 5.419], [2.025, 4.034, 3.353], [9.382, 4.183, 1.937], [7.583, 5.178, 3.678], [7.475, 2.529, 9.35], [1.952, 9.49, 7.857], [5.013, 6.55, 2.251], [2.215, 6.258, 7.784], [1.17, 1.322, 9.064], [8.861, 7.913, 9.491], [0.246, 6.253, 4.544], [6.693, 8.961, 2.94], [5.358, 1.128, 10.159], [6.195, 8.832, 0.042], [7.703, 0.519, 0.514], [3.466, 7.311, 4.579], [7.253, 0.081, 8.528], [4.967, 4.992, 5.273], [4.391, 6.929, 10.346], [4.293, 9.043, 8.835], [3.708, 0.737, 7.488], [9.634, 10.129, 6.512], [0.872, 1.475, 3.39], [10.653, 1.42, 0.693], [8.807, 10.321, 3.471], [9.04, 2.675, 4.84], [5.963, 2.581, 5.824], [1.182, 4.21, 9.248], [10.323, 6.175, 8.096], [8.177, 7.348, 5.609], [0.76, 4.38, 6.621], [3.832, 9.813, 3.645], [6.406, 0.874, 3.246], [6.227, 7.216, 8.541], [2.633, 6.054, 1.379], [0.657, 9.705, 10.613], [8.487, 6.643, 1.707]], "Si": [[9.593, 6.473, 9.566], [7.198, 10.241, 3.822], [8.015, 5.128, 2.09], [1.08, 0.589, 10.497], [3.501, 9.838, 7.637], [3.867, 7.07, 1.263], [5.685, 4.074, 6.428], [6.959, 1.041, 9.831], [5.375, 8.044, 9.609], [2.141, 2.441, 3.729], [1.0, 5.198, 7.997], [3.192, 8.861, 4.818]]}}, "structure_relaxed_by_dft": {"cubic_cell_side_angstrom": 10.687, "positions_angstrom": {"La": [[0.782, 0.892, 6.748], [2.499, 5.311, 5.416], [0.444, 5.95, 2.179], [8.666, 8.883, 1.014], [10.1, 8.484, 4.747], [9.235, 1.939, 2.759], [1.668, 10.039, 2.383], [6.321, 4.797, 9.479], [9.181, 4.907, 5.634], [9.823, 2.943, 9.739], [6.138, 7.015, 4.328], [4.59, 0.98, 5.101], [7.952, 1.551, 6.651], [7.861, 8.744, 7.501], [1.95, 7.885, 9.62], [4.544, 4.141, 2.123], [5.118, 10.497, 1.402], [3.411, 2.466, 9.266]], "O": [[7.115, 4.615, 6.958], [3.604, 1.952, 3.03], [4.42, 3.872, 0.002], [3.364, 8.621, 1.205], [8.69, 5.139, 9.822], [1.657, 9.406, 4.922], [2.485, 2.276, 5.343], [2.581, 0.719, 0.469], [9.812, 2.288, 7.592], [0.061, 8.404, 2.468], [6.799, 4.489, 1.241], [0.162, 6.657, 10.549], [4.043, 9.261, 6.211], [4.703, 3.913, 7.746], [6.833, 10.157, 5.388], [2.048, 4.027, 3.347], [9.369, 4.204, 1.979], [7.536, 5.223, 3.669], [7.429, 2.516, 9.291], [1.952, 9.488, 7.882], [5.058, 6.588, 2.258], [2.172, 6.231, 7.795], [1.133, 1.318, 9.078], [8.845, 7.875, 9.48], [0.227, 6.235, 4.511], [6.735, 8.973, 2.909], [5.32, 1.122, 10.162], [6.201, 8.825, 0.034], [7.682, 0.511, 0.463], [3.432, 7.31, 4.593], [7.183, 0.068, 8.497], [4.952, 5.016, 5.287], [4.418, 6.907, 10.341], [4.279, 9.054, 8.87], [3.717, 0.738, 7.513], [9.633, 10.166, 6.506], [0.925, 1.477, 3.39], [10.642, 1.36, 0.722], [8.828, 10.334, 3.486], [9.041, 2.696, 4.841], [5.953, 2.612, 5.792], [1.13, 4.179, 9.244], [10.26, 6.135, 8.055], [8.188, 7.36, 5.606], [0.75, 4.364, 6.609], [3.848, 9.788, 3.673], [6.433, 0.876, 3.227], [6.207, 7.236, 8.496], [2.679, 6.061, 1.393], [0.673, 9.685, 10.626], [8.525, 6.655, 1.706]], "Si": [[9.587, 6.44, 9.552], [7.22, 10.25, 3.805], [8.005, 5.158, 2.094], [1.08, 0.57, 10.508], [3.502, 9.841, 7.662], [3.906, 7.088, 1.261], [5.664, 4.083, 6.43], [6.912, 1.037, 9.797], [5.378, 8.041, 9.598], [2.185, 2.445, 3.738], [0.96, 5.172, 7.995], [3.185, 8.858, 4.846]]}}, "run_times": ["a learned potential's quench at 7 K/ps in LAMMPS, 4 melts to a run, 4 runs (397 to 402 atoms): 2,289 to 2,707 s each on 4 vCPUs (Intel Xeon).", "a learned potential's quench of 6 small cells in LAMMPS (81 atoms): 216 s on 4 vCPUs (AMD EPYC).", "r²SCAN relaxation, 6 runs (81 atoms): 46 to 167 s each on 16 vCPUs (AMD EPYC, Intel Xeon).", "r²SCAN single point, 6 runs (81 atoms): 10 to 16 s each on 16 vCPUs (AMD EPYC, Intel Xeon).", "HSE06 single point, 6 runs (81 atoms): 19 to 30 s each on 16 vCPUs (AMD EPYC, Intel Xeon)."]}